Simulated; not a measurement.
{"reaction": "RhCl(CO)2 + H2S → RhH(SH)Cl(CO)2", "what": "Oxidative addition in the gas: the metal inserts into the S–H bond of H2S.", "about": "One reaction of two uncharged molecules in the gas. The first is a precursor for atomic layer or chemical vapour deposition, a fragment of one or the product of its earlier exchanges, and the other a co-reactant, etchant, by-product or radical that it may meet. Such reactions run where doses overlap, and are only analogues of those on a surface. The reaction was listed by rule, so the same pair may react faster in another way, and its molecules may never have been made. Each is taken as a monomer, though some, such as BH3 and many of Al's, dimerise. Formulas show which atoms are joined, and no multiple bonds.", "method": {"program": "PySCF 2.15.1, in Gaussian basis sets with density fitting. Elements beyond Kr have scalar-relativistic core potentials, and lighter ones no relativity.", "search": "The learned potential OrbMol-v2 searched each molecule's shapes, conformers and spins. It sought the path from random guesses with the bonds half made, and by drawing the free molecules together, and followed each saddle down on both sides. Isomers of one complex are taken to interconvert freely.", "structures": "The lowest few forms of each molecule and the lowest path's saddles were relaxed in ωB97X-D3(BJ), in def2-TZVP with def2-SVP on C and H. So were that path's intermediates, and the reactants' complex and the deepest one where the potential binds them by over 34 kJ/mol, in one whole spin. That functional also gave the harmonic vibrations (by finite differences), the dipoles, the Mayer bond orders and the Hirshfeld charges, whose free atoms are spherical, spin-restricted Hartree–Fock ones.", "energies": "Single points on those structures in def2-TZVPD, with no counterpoise correction. ωB97M-V is the main method, and each molecule has the spin that is lowest in it. Open shells are unrestricted, and so is a singlet saddle, pair's complex or molecule with a partly filled d shell, where ωB97X-D3(BJ) finds that lower. Those states were tested for stability only in that functional, from which the others start. The d⁰ molecules of Cr, Ru and Os were tested too, unless a doubt says otherwise, but are taken as open shells only where all four functionals prefer that by 8 kJ/mol or more, since exact exchange favours it. Other singlet molecules are restricted and untested. r²SCAN has no exact exchange, and usually puts barriers too low. Spin–orbit coupling is left out, but for the levels of free O, OH and halogen atoms, which are from separate first-order PBE0 runs in our DFT code.", "CCSD(T)": "On restricted Hartree–Fock orbitals with a frozen core, in def2-TZVPP, plus MP2's change on going to def2-QZVPP. It isn't extrapolated to a complete basis. Transition metals' outer s and p shells, and the d shells of Ga to Br and In to I, are correlated in these valence bases with no counterpoise correction, which overbinds their saddles and complexes (by up to 26 kJ/mol, or 39%, in a few tests in MP2).", "thermal_terms": "Ideal gases at 1 bar, of rigid rotors with unscaled harmonic vibrations, each in one conformer. The entropy of modes under about 100 cm⁻¹ is damped by Grimme's formula. All the methods share these terms.", "rates": "Transition-state theory from the free reactants over each saddle, with Eckart's tunnelling. That is in series with their meeting, as hard spheres 5 Å across, and with the products' parting, by detailed balance with such a meeting (or for a single product, with its falling apart at kT/h). They're forward rates, in the limit of high pressure, with any complex in a steady state. An error of 10 kJ/mol changes one eightfold at 300 °C. The shared entropies' error can be tenfold too, and isn't in the spread."}, "known_errors": ["Against measurements on small molecules, ωB97M-V missed three of our five marks. Its reaction enthalpies are off by 7 kJ/mol on average (8%) in 27 cases with no transition metal, which passed, and by 20 (24%) in 14 with one, which missed. Its 16 rates of abstraction are off threefold on average, which passed. Its 12 other rates are off twentyfold, and their changes between like cases by 106%, which missed. The worst are its only two of transition metals: Ti(NMe2)4 with NH3 is ten million times too slow, for no known reason, and Fe(CO)4 with H2, which changes spin, 20,000 times too fast. Its 20 activation energies are off by 7 kJ/mol (42%), which missed. In that order CCSD(T), which lacks that Ti case, is off by 6%, 16%, elevenfold, eightfold and 21%. Four more cases have no calculated rate. Nearly all the rates are of silanes and germanes, and none is of Mo, W, Ru, Rh or Ir, nor of an exchange between centres, a silylation, an addition to an oxo or a transfer of O.", "In 47 random cases with a rate, most of them small, a separate search from other random starts gave one over ten times higher in 1 (2%), by 300,000 times, and over ten times lower in 2.", "DFT refines only the potential's lowest saddle for a stage, unless that fails. "], "molecules": {"RhCl(CO)2": {"spin": "singlet", "charges_e": ["Rh +0.27"], "dipole_D": 3.4, "symmetry_number": 1}, "H2S": {"spin": "singlet", "reacting_bonds": ["S–H 1.34 Å, order 0.99"], "charges_e": ["S -0.13"], "dipole_D": 1.16, "symmetry_number": 2}, "RhH(SH)Cl(CO)2": {"spin": "singlet", "reacting_bonds": ["Rh–S 2.27 Å, order 1.04", "Rh–H 1.50 Å, order 0.91"], "charges_e": ["Rh +0.32"], "dipole_D": 4.33, "symmetry_number": 1}}, "the_parted_bond_in_the_product": "S–H 2.80 Å, order 0.04", "reaction_enthalpy_at_298_K_kJ_mol": {"ωB97M-V": -38.0, "PW6B95-D3(BJ)": -34.1, "PBE0-D3(BJ)": -41.7, "r²SCAN-D4": -58.9, "CCSD(T)": -41.4, "range": "24.8 kJ/mol, 58% of their mean size", "signs": "agree"}, "of_which_zero_point_kJ_mol": 7.9, "reaction_entropy_at_298_K_J_mol_K": -153.4, "ωB97M-V_reaction_free_energy_at_1_bar_kJ_mol": {"100 °C": 19.4, "200 °C": 34.7, "300 °C": 49.7, "400 °C": 64.6}, "paths": [{"whole_spin": "singlet", "tries": 192, "path": "The lowest found. A lower one may exist.", "stages": [{"saddle_between": "the reactants' complex and the product, by descents in DFT", "imaginary_mode_cm-1": "679i", "enthalpy_over_the_free_reactants_at_298_K_kJ_mol": {"ωB97M-V": -28.7, "PW6B95-D3(BJ)": -28.9, "PBE0-D3(BJ)": -37.3, "r²SCAN-D4": -52.8, "CCSD(T)": -36.8, "range": "24.1 kJ/mol, 65% of their mean size", "signs": "agree"}, "of_which_zero_point_kJ_mol": 3.7, "entropy_at_298_K_J_mol_K": -157.9, "parting": ["S–H 1.99 Å, order 0.25"], "forming": ["Rh–S 2.29 Å, order 0.93", "Rh–H 1.55 Å, order 0.74"], "charge_on_the_first_reactants_atoms_e": 0.09, "structure_Å": "Rh 0.00 0.00 0.00; C -1.96 0.05 0.07; O -3.08 0.14 0.20; C 0.15 0.58 -1.80; O 0.25 0.94 -2.87; Cl -0.15 -0.80 2.15; S 2.26 0.29 0.22; H 0.59 1.36 0.44; H 2.31 -0.11 1.50"}], "lowest_complexes_found": [{"what": "the reactants' complex", "enthalpy_over_the_free_reactants_at_298_K_kJ_mol": {"ωB97M-V": -109.2, "PW6B95-D3(BJ)": -106.2, "PBE0-D3(BJ)": -112.1, "r²SCAN-D4": -110.4, "range": "5.9 kJ/mol, 5% of their mean size", "signs": "agree"}, "entropy_at_298_K_J_mol_K": -143.3, "parting": ["S–H 1.35 Å, order 0.94"], "forming": ["Rh–S 2.39 Å, order 0.56", "Rh–H 2.85 Å, order 0.00"], "charge_on_the_first_reactants_atoms_e": -0.23}]}], "rates": {"°C": [100, 200, 300, 400], "log10_rate_constant_cm3_per_molecule_and_s": {"ωB97M-V": [-10.7, -11.3, -11.7, -12.0], "PW6B95-D3(BJ)": [-10.7, -11.3, -11.7, -12.0], "PBE0-D3(BJ)": [-9.7, -10.5, -11.0, -11.3], "r²SCAN-D4": [-9.4, -9.4, -9.7, -10.2], "CCSD(T)": [-9.8, -10.5, -11.0, -11.4], "range": [1.3, 1.9, 2.0, 1.8]}, "ωB97M-V_log10_chance_per_collision": [-1.3, -2.0, -2.4, -2.7], "ωB97M-V_limited_at_300_°C_by": "a saddle", "ωB97M-V_tunnelling_factor_at_the_highest_saddle": [1.0, 1.0, 1.0, 1.0]}, "doubts": ["A single product has to lose its energy in collisions, so at a reactor's low pressure the rate can be far lower, or the product may fall apart in another way.", "Some of these results are doubtful; see the notes after them."], "notes_on_the_results": {"doubts": ["Its highest saddle lies below the free reactants in electronic energy, where transition-state theory overstates the rate. No barrier was sought on the way into the complex before it."]}, "run_times": ["search over shapes, conformers and spins, with the learned potential OrbMol-v2, 3 runs (3 to 9 atoms): 6 to 55 s each on 4 vCPUs (AMD EPYC, Intel Xeon).", "ωB97X-D3(BJ) relaxations and vibrations, and single points in four functionals, in PySCF (6 atoms): 1,873 s on 16 vCPUs (AMD EPYC).", "ωB97X-D3(BJ) relaxations and vibrations, and single points in four functionals, in PySCF (3 atoms): 7 s on 4 vCPUs (Intel Xeon).", "ωB97X-D3(BJ) relaxations and vibrations, and single points in four functionals, in PySCF (9 atoms): 864 s on 8 vCPUs (Intel Xeon).", "search for a reaction's path, with the learned potential OrbMol-v2, 2 runs (9 atoms): 155 to 263 s each on 16 vCPUs (AMD EPYC).", "ωB97X-D3(BJ) saddle search and vibrations, and single points in four functionals, in PySCF (9 atoms): 1,108 s on 8 vCPUs (AMD EPYC).", "ωB97X-D3(BJ) relaxation of a complex, its vibrations, and single points in four functionals, in PySCF (9 atoms): 430 s on 8 vCPUs (AMD EPYC).", "CCSD(T) in a triple-zeta basis, and MP2 in that and a quadruple-zeta one, in PySCF, 2 runs (9 atoms): 1,306 to 1,317 s each on 16 vCPUs (AMD EPYC).", "CCSD(T) in a triple-zeta basis, and MP2 in that and a quadruple-zeta one, in PySCF (6 atoms): 564 s on 8 vCPUs (AMD EPYC).", "CCSD(T) in a triple-zeta basis, and MP2 in that and a quadruple-zeta one, in PySCF (3 atoms): 4 s on 4 vCPUs (AMD EPYC)."]}